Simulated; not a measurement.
{"material": "P2₁/c Ag₂SiS₃(10-1) on P6₃/mmc BN(0001)", "family": "junctions of semiconductors and insulators", "design": {"substrate": "BN", "film": "Ag2SiS3", "fit": 1}, "method": "One abrupt interface between two stoichiometric slabs in vacuum, at 0 K, with the film strained to the substrate. Indices are on the axes of each space group's standard setting. Each crystal was relaxed beforehand in r²SCAN+rVV10 in VASP. The learned potential PET-MAD ranked its faces and endings, and with D3 chose the arrangement, and but for magnetic metals and some other magnets set the film's thinning and inner displacements and each slab's far face, which DFT holds as they are. r²SCAN+rVV10 in our DFT code (PAW, 480 eV, dipole correction) relaxed up to 6 Å on each side of the interface, and the same atoms of each slab alone, for up to three pairs of endings. The values are those of the pair with the highest work of separation less the cost of its two cuts, which is the potential's less what the bare slabs gain in DFT. Band edges are those of the unstrained bulk crystals in HSE06, plus any spin–orbit shift from r²SCAN in VASP, lined up by the atoms' potentials in each slab's middle, and followed to the interface along any field there.", "check_against_measurements": {"summary": "The valence offsets were compared with published measurements on 103 pairs, whatever face was measured, and the conduction offsets on 40, many of them derived from measured gaps. They were 0.91 and 0.93 eV off (root mean square). Half of the valence offsets were within 0.38 eV, but 19 missed by over 1 eV, and the worst by 3.9 eV. Sorted afterwards, those with a face that is said to be made neutral by a partly filled plane, or with a warning of a field, did no better than predicting no change, and those with a gap of over 6 eV were about 1.2 eV off. The work and the dipole are unchecked. About a fifth of the library was added after this comparison: most of its magnets, ordered alloys and semimetals, every crystal of over 24 atoms, and those with Pr, Nd or a noble gas.", "properties": {"valence offset": {"bar": "missed, with a mean error in a change of 0.92 eV, against a bar of 0.35 and 1.76 for predicting no change", "least_change_taken_as_resolved": "0.95 eV"}, "conduction offset": {"bar": "missed, with a mean error in a change of 0.70 eV, against a bar of 0.35 and 1.42 for predicting no change", "least_change_taken_as_resolved": "0.95 eV"}}}, "warnings": ["Nothing tests how far the two crystals would react in time, or whether this interface could be grown. Other faces, endings or oxygen contents can give very different values."], "caution": "Some of these results are doubtful; see the notes after them.", "substrate": {"formula": "BN", "space_group": "P6_3/mmc", "lattice_lengths_A": [2.502, 2.502, 6.471], "face": "(0001)", "cells_in_the_ending": 1, "outer_planes_before_relaxing": "BN, BN at 3.2 Å", "on_the_relaxed_bare_face": "each element's outermost atom lies at a depth of 0.0 Å for B and 0.0 Å for N", "hse06_gap_eV": 5.52, "r2scan_rvv10_gap_without_spin_orbit_coupling_eV": 4.72, "spin_orbit_coupling_included": false, "bare_ionisation_energy_eV": 6.58, "bare_electron_affinity_eV": 1.07}, "film": {"formula": "Ag2SiS3", "space_group": "P2_1/c", "lattice_lengths_A": [6.587, 6.612, 13.043], "face": "(10-1)", "cells_in_the_ending": 1, "outer_planes_before_relaxing": "Ag, S₂ at 0.7 Å, SiS at 1.4 Å, Ag₂ at 2.5 Å (the cut goes through a plane of S₃, and leaves it partly filled, with S₂)", "on_the_relaxed_bare_face": "each element's outermost atom lies at a depth of 0.0 Å for S, 0.1 Å for Ag and 0.8 Å for Si", "note": "The lattice lengths are the unstrained crystal's, and the bare levels the strained film's.", "hse06_gap_eV": 2.51, "r2scan_rvv10_gap_without_spin_orbit_coupling_eV": 1.82, "spin_orbit_coupling_included": true, "bare_ionisation_energy_eV": 6.53, "bare_electron_affinity_eV": 4.02}, "fit": "1 cell of Ag₂SiS₃(10-1) on 14 of BN(0001), with [010] along [5-4-10], in 75.9 Å² and 240 atoms; the film is strained by +0.1% and −0.6% in the plane and +0.4% along its normal", "values": {"valence_offset_eV": 0.47, "conduction_offset_eV": -2.54, "work_of_separation_J_per_m2": 0.21, "shortest_distance_across_A": 2.95, "interface_dipole_eV": 0.41, "alignment": "straddling (type I), with the lower conduction edge in Ag₂SiS₃ and the higher valence edge in Ag₂SiS₃"}, "standard_errors": {}, "definitions": {"valence_offset_eV": "The film's valence edge less the substrate's.", "conduction_offset_eV": "The film's conduction edge less the substrate's.", "work_of_separation_J_per_m2": "The energy to part the interface into two relaxed slabs, with the film still strained.", "shortest_distance_across_A": "The shortest distance between an atom of the substrate and one of the film.", "interface_dipole_eV": "How far joining raises the film's levels against the substrate's, from where a common vacuum level puts them."}, "search": ["the learned potential PET-MAD, with D3's dispersion, relaxed 32 placings, and has a work of separation of 0.21 J/m² for this one", "BN ends, before relaxing and in one cell of its face, in BN, BN at 3.2 Å", "Ag₂SiS₃ ends, before relaxing and in one cell of its face, in Ag, S₂ at 0.7 Å, SiS at 1.4 Å, Ag₂ at 2.5 Å (the cut goes through a plane of S₃, and leaves it partly filled, with S₂)"], "other_endings": [], "bonding": "shortest distance across 2.95 Å (Ag–N, the film's atom first); contacts within 1.17 times their covalent radii and 0.7 Å of both atoms' shortest: none", "structure": {"cell_A": [[-1.251, 6.501, 0.0], [-11.26, -2.167, 0.0], [0.0, 0.0, 53.76]], "symbols": "B N B N B N B N B N B N B N B N B N B N B N B N B N B N B N B N B N B N B N B N B N B N B N B N B N B N B N B N B N B N B N B N B N B N B N B N B N B N B N B N B N B N B N B N B N B N B N B N B N B N B N B N B N B N B N B N B N B N B N B N B N B N B N B N B N B N B N B N B N B N B N B N B N B N B N B N B N B N B N B N B N B N B N B N Ag S S S Si Ag Ag Ag Si S S S S S S Si Ag Ag Ag Ag Si S S S S S S Si Ag Ag Ag Ag Si S S S S S S Si Ag Ag Ag Ag Si S S S S S S Si Ag Ag Ag Ag Si S S S S S S Si Ag Ag Ag Si S S S Ag", "substrate_atoms": 168, "positions_from_the_learned_potential_A": [[-9.99, 1.44, 6.9], [-8.74, 0.72, 6.9], [-8.77, 0.71, 10.23], [-10.02, 1.44, 10.23], [-10.01, 1.44, 13.59], [-8.76, 0.72, 13.59], [-8.76, 0.72, 16.83], [-10.01, 1.44, 16.83], [-10.01, 1.45, 20.19], [-8.76, 0.73, 20.19], [-8.79, 0.74, 23.53], [-10.04, 1.47, 23.52], [-11.24, 3.61, 6.9], [-9.99, 2.89, 6.9], [-10.02, 2.88, 10.23], [-11.27, 3.6, 10.23], [-11.26, 3.61, 13.59], [-10.01, 2.89, 13.59], [-10.01, 2.89, 16.83], [-11.26, 3.61, 16.83], [-11.26, 3.62, 20.19], [-10.01, 2.9, 20.19], [-10.04, 2.91, 23.5], [-11.29, 3.63, 23.46], [-7.49, 1.44, 6.9], [-6.24, 0.72, 6.9], [-6.27, 0.71, 10.23], [-7.52, 1.44, 10.23], [-7.51, 1.44, 13.59], [-6.26, 0.72, 13.59], [-6.26, 0.72, 16.83], [-7.51, 1.44, 16.83], [-7.51, 1.45, 20.2], [-6.26, 0.73, 20.19], [-6.29, 0.74, 23.57], [-7.54, 1.47, 23.56], [-8.74, 3.61, 6.9], [-7.49, 2.89, 6.9], [-7.52, 2.88, 10.23], [-8.77, 3.6, 10.23], [-8.76, 3.61, 13.59], [-7.51, 2.89, 13.59], [-7.51, 2.89, 16.83], [-8.76, 3.61, 16.83], [-8.76, 3.62, 20.19], [-7.51, 2.9, 20.19], [-7.54, 2.91, 23.55], [-8.79, 3.63, 23.5], [-8.74, -0.72, 6.9], [-8.74, 5.06, 6.9], [-8.77, 5.05, 10.23], [-8.77, -0.73, 10.23], [-8.76, -0.72, 13.59], [-7.51, -1.44, 13.59], [-7.51, -1.44, 16.83], [-8.76, -0.72, 16.83], [-8.76, -0.72, 20.19], [-7.51, -1.44, 20.19], [-7.54, -1.43, 23.52], [-8.79, -0.7, 23.5], [-4.99, 1.44, 6.9], [-3.74, 0.72, 6.9], [-3.76, 0.71, 10.23], [-5.01, 1.44, 10.23], [-5.0, 1.44, 13.59], [-3.75, 0.72, 13.59], [-3.75, 0.72, 16.83], [-5.0, 1.44, 16.83], [-5.0, 1.45, 20.19], [-3.75, 0.73, 20.19], [-3.78, 0.74, 23.56], [-5.03, 1.46, 23.58], [-6.24, 3.61, 6.9], [-4.99, 2.89, 6.9], [-5.01, 2.88, 10.23], [-6.27, 3.6, 10.23], [-6.26, 3.61, 13.59], [-5.0, 2.89, 13.59], [-5.0, 2.89, 16.83], [-6.26, 3.61, 16.83], [-6.26, 3.62, 20.19], [-5.0, 2.9, 20.19], [-5.03, 2.91, 23.57], [-6.28, 3.63, 23.57], [-6.24, -0.72, 6.9], [-6.24, 5.06, 6.9], [-6.27, 5.05, 10.23], [-6.27, -0.73, 10.23], [-6.26, -0.72, 13.59], [-6.26, 5.06, 13.59], [-6.26, 5.06, 16.83], [-6.26, -0.72, 16.83], [-6.26, -0.71, 20.2], [-6.26, 5.06, 20.19], [-6.28, 5.08, 23.57], [-6.29, -0.7, 23.57], [-2.49, 1.44, 6.9], [-1.23, 0.72, 6.9], [-1.26, 0.71, 10.23], [-2.51, 1.44, 10.23], [-2.5, 1.44, 13.59], [-1.25, 0.72, 13.59], [-1.25, 0.72, 16.83], [-2.5, 1.44, 16.83], [-2.5, 1.45, 20.18], [-1.25, 0.73, 20.18], [-1.28, 0.74, 23.49], [-2.53, 1.46, 23.54], [-3.74, 3.61, 6.9], [-2.49, 2.89, 6.9], [-2.51, 2.88, 10.23], [-3.76, 3.6, 10.23], [-3.75, 3.61, 13.59], [-2.5, 2.89, 13.59], [-2.5, 2.89, 16.83], [-3.75, 3.61, 16.83], [-3.75, 3.62, 20.19], [-2.5, 2.9, 20.18], [-2.53, 2.91, 23.53], [-3.78, 3.63, 23.53], [-4.99, 5.78, 6.9], [-3.74, 5.06, 6.9], [-3.76, 5.05, 10.23], [-5.01, 5.77, 10.23], [-5.0, 5.78, 13.59], [-3.75, 5.06, 13.59], [-3.75, 5.06, 16.83], [-5.0, 5.78, 16.83], [-3.76, -0.71, 20.19], [-3.75, 5.07, 20.18], [-3.78, 5.08, 23.51], [-3.78, -0.7, 23.55], [-11.24, -0.72, 6.9], [-9.99, -1.44, 6.9], [-10.02, -1.45, 10.23], [-11.27, -0.73, 10.23], [-11.26, -0.72, 13.59], [-10.01, -1.44, 13.59], [-10.01, -1.44, 16.83], [-11.26, -0.72, 16.83], [-11.26, -0.72, 20.18], [-10.01, -1.44, 20.18], [-10.03, -1.43, 23.5], [-11.29, -0.7, 23.52], [-1.23, 3.61, 6.9], [-11.24, 0.72, 6.9], [-11.27, 0.71, 10.23], [-1.26, 3.6, 10.23], [-1.25, 3.61, 13.59], [-11.26, 0.72, 13.59], [-11.26, 0.72, 16.83], [-1.25, 3.61, 16.83], [-1.25, 3.62, 20.18], [-11.26, 0.73, 20.18], [-11.29, 0.74, 23.51], [-1.28, 3.63, 23.49], [-2.49, 5.78, 6.9], [-1.23, 5.06, 6.9], [-1.26, 5.05, 10.23], [-2.51, 5.77, 10.23], [-2.5, 5.78, 13.59], [-1.25, 5.06, 13.59], [-1.25, 5.06, 16.83], [-2.5, 5.78, 16.83], [-2.5, 5.79, 20.18], [-1.25, 5.06, 20.18], [-1.28, 5.08, 23.47], [-2.53, 5.8, 23.43], [-3.95, 3.7, 46.73], [-2.57, 1.72, 46.79], [-6.1, 1.72, 46.86], [-5.69, 5.24, 46.16], [-4.37, 0.94, 46.05], [-7.25, 2.38, 44.79], [-2.28, 2.88, 44.48], [-9.51, 4.47, 43.71], [-5.44, 5.27, 44.02], [-4.32, 0.91, 43.82], [-8.49, 0.47, 43.63], [-0.44, 1.51, 43.46], [-3.58, 4.61, 43.26], [-7.01, 4.24, 43.05], [-11.05, 2.77, 42.8], [-10.36, 0.69, 42.7], [-5.86, 2.13, 42.27], [-1.36, -0.01, 41.67], [-7.32, -0.58, 41.49], [-3.91, 3.82, 40.85], [-10.81, 2.77, 40.61], [-10.14, 0.71, 40.51], [-2.94, 1.55, 40.28], [-6.44, 1.25, 40.06], [-9.33, 4.08, 39.92], [-1.42, 5.2, 39.71], [-5.71, 4.94, 39.48], [-4.57, 0.6, 39.37], [-11.37, -1.02, 39.14], [-7.9, 2.53, 38.39], [-2.24, 3.16, 38.29], [-10.04, 4.54, 37.54], [-5.58, 5.08, 37.32], [-4.44, 0.74, 37.2], [-8.73, 0.49, 36.98], [-0.82, 1.61, 36.76], [-3.71, 4.43, 36.62], [-7.2, 4.13, 36.4], [-11.27, 2.8, 36.18], [-10.6, 0.74, 36.07], [-6.25, 1.86, 35.84], [-1.7, -0.11, 35.08], [-7.47, -0.76, 35.0], [-4.18, 3.76, 34.24], [-11.08, 2.72, 34.01], [-10.41, 0.66, 33.9], [-3.21, 1.5, 33.68], [-6.71, 1.2, 33.45], [-9.6, 4.02, 33.32], [-1.69, 5.14, 33.1], [-5.98, 4.88, 32.88], [-4.84, 0.55, 32.76], [-0.38, 1.09, 32.53], [-8.07, 2.66, 31.9], [-2.58, 3.12, 31.72], [-10.46, 4.62, 31.1], [-5.75, 4.94, 30.69], [-4.61, 0.62, 30.57], [-8.94, 0.52, 30.34], [-0.99, 1.74, 30.12], [-4.0, 4.18, 29.93], [-7.39, 4.03, 29.74], [-11.46, 2.9, 29.59], [-10.78, 0.88, 29.36], [-6.68, 1.61, 29.67], [-2.85, 6.17, 28.93], [-7.96, -1.1, 28.62], [-11.42, 2.98, 27.37], [-10.54, 0.96, 27.2], [-10.11, 4.36, 26.6], [-2.12, 5.19, 26.64], [-0.4, 1.07, 26.63]], "relaxed_positions_A": [[-9.99, 1.44, 6.9], [-8.74, 0.72, 6.9], [-8.77, 0.71, 10.23], [-10.02, 1.44, 10.23], [-10.01, 1.44, 13.59], [-8.76, 0.72, 13.59], [-8.76, 0.72, 16.83], [-10.01, 1.44, 16.83], [-10.01, 1.45, 20.16], [-8.76, 0.73, 20.16], [-8.79, 0.74, 23.48], [-10.04, 1.46, 23.48], [-11.24, 3.61, 6.9], [-9.99, 2.89, 6.9], [-10.02, 2.88, 10.23], [-11.27, 3.6, 10.23], [-11.26, 3.61, 13.59], [-10.01, 2.89, 13.59], [-10.01, 2.89, 16.83], [-11.26, 3.61, 16.83], [-11.27, 3.62, 20.15], [-10.01, 2.9, 20.15], [-10.04, 2.91, 23.45], [-11.29, 3.63, 23.43], [-7.49, 1.44, 6.9], [-6.24, 0.72, 6.9], [-6.27, 0.71, 10.23], [-7.52, 1.44, 10.23], [-7.51, 1.44, 13.59], [-6.26, 0.72, 13.59], [-6.26, 0.72, 16.83], [-7.51, 1.44, 16.83], [-7.51, 1.45, 20.16], [-6.26, 0.73, 20.17], [-6.29, 0.74, 23.5], [-7.54, 1.46, 23.5], [-8.74, 3.61, 6.9], [-7.49, 2.89, 6.9], [-7.52, 2.88, 10.23], [-8.77, 3.6, 10.23], [-8.76, 3.61, 13.59], [-7.51, 2.89, 13.59], [-7.51, 2.89, 16.83], [-8.76, 3.61, 16.83], [-8.76, 3.62, 20.16], [-7.51, 2.9, 20.16], [-7.54, 2.91, 23.48], [-8.79, 3.63, 23.44], [-8.74, -0.72, 6.9], [-8.74, 5.06, 6.9], [-8.77, 5.05, 10.23], [-8.77, -0.73, 10.23], [-8.76, -0.72, 13.59], [-7.51, -1.44, 13.59], [-7.51, -1.44, 16.83], [-8.76, -0.72, 16.83], [-8.76, -0.71, 20.16], [-7.51, -1.44, 20.16], [-7.54, -1.43, 23.47], [-8.79, -0.71, 23.45], [-4.99, 1.44, 6.9], [-3.74, 0.72, 6.9], [-3.76, 0.71, 10.23], [-5.01, 1.44, 10.23], [-5.0, 1.44, 13.59], [-3.75, 0.72, 13.59], [-3.75, 0.72, 16.83], [-5.0, 1.44, 16.83], [-5.01, 1.45, 20.16], [-3.76, 0.73, 20.16], [-3.79, 0.74, 23.5], [-5.04, 1.46, 23.51], [-6.24, 3.61, 6.9], [-4.99, 2.89, 6.9], [-5.01, 2.88, 10.23], [-6.27, 3.6, 10.23], [-6.26, 3.61, 13.59], [-5.0, 2.89, 13.59], [-5.0, 2.89, 16.83], [-6.26, 3.61, 16.83], [-6.26, 3.62, 20.16], [-5.01, 2.9, 20.16], [-5.04, 2.91, 23.5], [-6.29, 3.63, 23.5], [-6.24, -0.72, 6.9], [-6.24, 5.06, 6.9], [-6.27, 5.05, 10.23], [-6.27, -0.73, 10.23], [-6.26, -0.72, 13.59], [-6.26, 5.06, 13.59], [-6.26, 5.06, 16.83], [-6.26, -0.72, 16.83], [-6.26, -0.71, 20.16], [-6.26, 5.07, 20.16], [-6.29, 5.07, 23.5], [-6.29, -0.71, 23.5], [-2.49, 1.44, 6.9], [-1.23, 0.72, 6.9], [-1.26, 0.71, 10.23], [-2.51, 1.44, 10.23], [-2.5, 1.44, 13.59], [-1.25, 0.72, 13.59], [-1.25, 0.72, 16.83], [-2.5, 1.44, 16.83], [-2.51, 1.45, 20.16], [-1.26, 0.73, 20.16], [-1.29, 0.73, 23.46], [-2.53, 1.46, 23.49], [-3.74, 3.61, 6.9], [-2.49, 2.89, 6.9], [-2.51, 2.88, 10.23], [-3.76, 3.6, 10.23], [-3.75, 3.61, 13.59], [-2.5, 2.89, 13.59], [-2.5, 2.89, 16.83], [-3.75, 3.61, 16.83], [-3.76, 3.62, 20.16], [-2.51, 2.9, 20.16], [-2.53, 2.91, 23.48], [-3.78, 3.63, 23.48], [-4.99, 5.78, 6.9], [-3.74, 5.06, 6.9], [-3.76, 5.05, 10.23], [-5.01, 5.77, 10.23], [-5.0, 5.78, 13.59], [-3.75, 5.06, 13.59], [-3.75, 5.06, 16.83], [-5.0, 5.78, 16.83], [-3.76, -0.71, 20.16], [-3.76, 5.07, 20.16], [-3.79, 5.07, 23.45], [-3.78, -0.71, 23.49], [-11.24, -0.72, 6.9], [-9.99, -1.44, 6.9], [-10.02, -1.45, 10.23], [-11.27, -0.73, 10.23], [-11.26, -0.72, 13.59], [-10.01, -1.44, 13.59], [-10.01, -1.44, 16.83], [-11.26, -0.72, 16.83], [-11.26, -0.71, 20.15], [-10.01, -1.44, 20.15], [-10.03, -1.43, 23.47], [-11.29, -0.71, 23.52], [-1.23, 3.61, 6.9], [-11.24, 0.72, 6.9], [-11.27, 0.71, 10.23], [-1.26, 3.6, 10.23], [-1.25, 3.61, 13.59], [-11.26, 0.72, 13.59], [-11.26, 0.72, 16.83], [-1.25, 3.61, 16.83], [-1.26, 3.62, 20.15], [-11.26, 0.73, 20.16], [-11.29, 0.74, 23.48], [-1.28, 3.63, 23.46], [-2.49, 5.78, 6.9], [-1.23, 5.06, 6.9], [-1.26, 5.05, 10.23], [-2.51, 5.77, 10.23], [-2.5, 5.78, 13.59], [-1.25, 5.06, 13.59], [-1.25, 5.06, 16.83], [-2.5, 5.78, 16.83], [-2.51, 5.79, 20.15], [-1.26, 5.07, 20.15], [-1.28, 5.07, 23.43], [-2.54, 5.8, 23.39], [-3.94, 3.72, 46.74], [-2.56, 1.74, 46.8], [-6.09, 1.74, 46.87], [-5.68, 5.27, 46.17], [-4.36, 0.96, 46.06], [-7.24, 2.4, 44.81], [-2.27, 2.9, 44.49], [-9.5, 4.49, 43.72], [-5.43, 5.3, 44.03], [-4.31, 0.93, 43.83], [-8.47, 0.49, 43.64], [-0.43, 1.53, 43.47], [-3.57, 4.64, 43.27], [-7.0, 4.27, 43.06], [-11.04, 2.79, 42.81], [-10.35, 0.72, 42.71], [-5.85, 2.16, 42.29], [-1.35, 0.02, 41.68], [-7.31, -0.56, 41.5], [-3.9, 3.84, 40.86], [-10.8, 2.8, 40.63], [-10.13, 0.73, 40.52], [-2.93, 1.58, 40.3], [-6.43, 1.28, 40.07], [-9.32, 4.1, 39.93], [-1.41, 5.22, 39.72], [-5.7, 4.96, 39.5], [-4.56, 0.63, 39.38], [-11.36, -1.0, 39.15], [-7.89, 2.55, 38.4], [-2.23, 3.18, 38.31], [-10.03, 4.56, 37.55], [-5.56, 5.1, 37.33], [-4.43, 0.77, 37.21], [-8.72, 0.52, 36.99], [-0.81, 1.63, 36.77], [-3.7, 4.45, 36.64], [-7.19, 4.15, 36.41], [-11.26, 2.83, 36.19], [-10.59, 0.77, 36.08], [-6.24, 1.88, 35.85], [-1.69, -0.09, 35.09], [-7.46, -0.73, 35.01], [-4.17, 3.79, 34.25], [-11.07, 2.75, 34.02], [-10.4, 0.68, 33.91], [-3.2, 1.52, 33.69], [-6.7, 1.22, 33.46], [-9.59, 4.05, 33.33], [-1.68, 5.17, 33.11], [-5.97, 4.91, 32.89], [-4.83, 0.58, 32.77], [-0.37, 1.12, 32.54], [-8.1, 2.65, 31.9], [-2.55, 3.16, 31.7], [-10.41, 4.6, 31.08], [-5.75, 4.96, 30.69], [-4.61, 0.65, 30.58], [-8.93, 0.52, 30.37], [-1.0, 1.73, 30.14], [-3.99, 4.22, 29.93], [-7.4, 4.04, 29.76], [-11.46, 2.89, 29.61], [-10.78, 0.86, 29.38], [-6.69, 1.61, 29.67], [-2.83, 6.2, 28.86], [-7.98, -1.05, 28.63], [-11.38, 2.98, 27.39], [-10.53, 0.95, 27.24], [-10.05, 4.35, 26.62], [-2.08, 5.18, 26.64], [-0.32, 1.07, 26.43]], "largest_force_eV_per_A": 0.033}, "notes_on_the_results": {"warnings": ["Ag₂SiS₃'s bare levels, and so the dipole, are those of its partly filled plane, and may be far from a real surface's. So may the line-up, where the crystals hardly bond."]}, "run_times": ["structure search with the learned potential PET-MAD and D3 (240 atoms): 1,169 s on 16 vCPUs (AMD EPYC).", "r²SCAN+rVV10 potentials and edges of a bulk crystal in our DFT code, 2 runs (4 to 24 atoms): 3 to 13 s each on 16 vCPUs (AMD EPYC).", "HSE06 band edges of a bulk crystal in our DFT code (4 atoms): 4 s on 16 vCPUs (AMD EPYC).", "HSE06 band edges of a bulk crystal in our DFT code (24 atoms): 30 s on 60 vCPUs (AMD EPYC).", "r²SCAN+rVV10 relaxation of a slab in our DFT code, 3 runs (72 to 240 atoms): 79 to 1,903 s each on 16 vCPUs (Intel Xeon).", "r²SCAN+rVV10 single point of a slab in our DFT code, 3 runs (72 to 240 atoms): 35 to 250 s each on 16 vCPUs (Intel Xeon)."]}